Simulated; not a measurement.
{"formula": "Rb4Ba2SnP4", "space_group": "Cc", "property": "effective masses", "method": {"name": "r²SCAN+rVV10 without spin–orbit coupling or phonons, as the bare bands' conductivity masses, averaged over each edge's carriers at 300 K", "program": "The DFT code and BoltzTraP2 26.3.1", "known_error": "In our tests against HSE06 with spin–orbit coupling, r²SCAN's mean masses were 8% off for the electrons of 12 semiconductors and 13% off for the holes of nine, which were mostly too light."}, "notes": ["A carrier's mass is the harmonic mean over directions.", "The distance to the next band is the least at one k-point, among the states within 0.1 eV of the edge."], "caution": "The crystal's structure or ground state is in some doubt; see the notes after the results.", "values": {"electron_mass_mₑ": 0.31, "electron_masses_by_direction_mₑ": {"at 10° from the normal to the bc plane": 0.27, "along b": 0.31, "at 10° from c": 0.38}, "electron_density_of_states_mass_mₑ": 0.29, "effective_density_of_conduction_states_at_300_K_per_cm3": 4e+18, "conduction_bottom_at": "Γ", "distance_to_the_next_conduction_band_eV": 0.88, "hole_mass_mₑ": 2.0, "hole_masses_by_direction_mₑ": {"at 24° from c": 1.8, "along b": 1.8, "at 10° from [101]": 2.7}, "hole_density_of_states_mass_mₑ": 2.0, "effective_density_of_valence_states_at_300_K_per_cm3": 7e+19, "valence_top_at": "Γ", "distance_to_the_next_valence_band_eV": 0.03}, "structure": {"cell": {"a": 10.599, "b": 18.192, "c": 7.834, "beta": 93.37}, "sites": [["Rb", "4a", 0, 0.0703, 0], ["Rb", "4a", 0.0174, 0.2638, 0.8472], ["Rb", "4a", 0.0947, 0.4276, 0.5671], ["Rb", "4a", 0.3001, 0.3531, 0.0405], ["Ba", "4a", 0.0995, 0.2344, 0.3407], ["Ba", "4a", 0.3071, 0.0258, 0.3553], ["Sn", "4a", 0.3024, 0.1654, 0.7347], ["P", "4a", 0.1086, 0.0969, 0.602], ["P", "4a", 0.2924, 0.1565, 0.0627], ["P", "4a", 0.3084, 0.2973, 0.6318], ["P", "4a", 0.5024, 0.0974, 0.6519]], "relaxed_in": "r²SCAN+rVV10", "starting_structure": "a guess, made by putting other elements into another crystal's structure, and relaxing or resizing it with learned potentials"}, "ground_state": {"method": "r²SCAN+rVV10", "program": "dft", "energy_above_hull_meV_per_atom": 0, "magnetic_order": "none"}, "notes_on_the_results": {"notes": ["The remaining notes are on the crystal's structure and ground state.", "At its size, the gap in r²SCAN+rVV10 is typically 20 to 40% too narrow, by our tests, and can be under half the real one."]}, "run_times": {"this_property": ["r²SCAN+rVV10 single point with band energies, 6 runs (22 atoms, 36 k-points): from 33 s (bands at 27 k-points) to 3.5 min (bands at 320 k-points) on 16 vCPUs, summing to 8.7 min.", "BoltzTraP2, band interpolation and Boltzmann transport (22 atoms, 10 bands, 335 irreducible k-points): 14 s on 4 vCPUs (AMD EPYC).", "Together these used 2.3 vCPU-hours."]}}